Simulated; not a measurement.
{"series": "Ordered monolayers: R–SH → RS* + ½ H₂; bare Au(111); 4.58 molecules per nm²", "what_changes": "the tail", "about": "These values are gathered from the members' own records, and the series may have further members that aren't given here. A pair of members is compared in the methods that have both. The methods disagree on it if two put it in opposite orders, each by more than any stated margin, and it's otherwise too close to tell if one is within that margin. Signs are counted likewise. A percentage is null where the mean size is within the margin. Agreement between methods doesn't show that they're right.", "quantities": [{"quantity": "the energy of the equation, per molecule, in eV", "methods_and_checks": ["Plane-wave PAW DFT in VASP 6.6.1, at 0 K with no vibrations. rev-vdW-DF2 relaxed the structures, and r²SCAN+rVV10, optB88-vdW and BEEF-vdW are single points on those. These calculations missed our marks against measured monolayers, as their changes of work function are off by 69 to 87%, mostly too negative, and their energies are unchecked. A second, harder search of 55 random layers found a packing over 0.1 eV lower for 3 of them, by up to 0.3 eV (16%). It moved their changes of work function, which depend strongly on the packing, by about 0.14 eV (12%) on average, and by up to 1.6 eV."], "members": [{"member": "R = ethyl", "rev-vdW-DF2": -0.68, "r²SCAN+rVV10": -0.74, "optB88-vdW": -0.7, "BEEF-vdW": -0.2}, {"member": "R = butyl", "rev-vdW-DF2": -0.84, "r²SCAN+rVV10": -0.9, "optB88-vdW": -0.93, "BEEF-vdW": -0.31}, {"member": "R = benzyl", "rev-vdW-DF2": -1.01, "r²SCAN+rVV10": -1.1, "optB88-vdW": -1.13, "BEEF-vdW": -0.46}, {"member": "R = octyl", "rev-vdW-DF2": -1.17, "r²SCAN+rVV10": -1.24, "optB88-vdW": -1.4, "BEEF-vdW": -0.6}, {"member": "R = 11-aminoundecyl", "rev-vdW-DF2": -1.54, "r²SCAN+rVV10": -1.62, "optB88-vdW": -1.91, "BEEF-vdW": -0.86}, {"member": "R = 11-hydroxyundecyl", "rev-vdW-DF2": -1.51, "r²SCAN+rVV10": -1.59, "optB88-vdW": -1.87, "BEEF-vdW": -0.77}, {"member": "R = undec-10-enyl", "rev-vdW-DF2": -1.39, "r²SCAN+rVV10": -1.46, "optB88-vdW": -1.72, "BEEF-vdW": -0.75}, {"member": "R = undecyl", "rev-vdW-DF2": -1.43, "r²SCAN+rVV10": -1.51, "optB88-vdW": -1.78, "BEEF-vdW": -0.79}, {"member": "R = biphenyl-4-yl", "rev-vdW-DF2": -1.05, "r²SCAN+rVV10": -1.18, "optB88-vdW": -1.29, "BEEF-vdW": -0.29}, {"member": "R = dodecyl", "rev-vdW-DF2": -1.51, "r²SCAN+rVV10": -1.59, "optB88-vdW": -1.89, "BEEF-vdW": -0.83}, {"member": "R = octadecyl", "rev-vdW-DF2": -2.03, "r²SCAN+rVV10": -2.11, "optB88-vdW": -2.63, "BEEF-vdW": -1.28}], "agreement": {"margin": 0.1, "all methods": {"on_each_member's_sign": {"agree": 11, "disagree": 0}, "on_each_pair's_order": {"agree": 42, "disagree": 1, "too_close_to_tell": 12}}, "r²SCAN+rVV10 against rev-vdW-DF2": {"on_each_member's_sign": {"agree": 11, "disagree": 0}, "on_each_pair's_order": {"agree": 47, "disagree": 0, "too_close_to_tell": 8}, "mean_difference": -0.08, "mean_absolute_difference_as_percent_of_the_mean_size": 6.2, "mean_absolute_difference_in_changes_between_members_as_percent_of_their_mean_size": 4.3}, "optB88-vdW against rev-vdW-DF2": {"on_each_member's_sign": {"agree": 11, "disagree": 0}, "on_each_pair's_order": {"agree": 48, "disagree": 0, "too_close_to_tell": 7}, "mean_difference": -0.281, "mean_absolute_difference_as_percent_of_the_mean_size": 21.8, "mean_absolute_difference_in_changes_between_members_as_percent_of_their_mean_size": 42.4}, "BEEF-vdW against rev-vdW-DF2": {"on_each_member's_sign": {"agree": 11, "disagree": 0}, "on_each_pair's_order": {"agree": 43, "disagree": 0, "too_close_to_tell": 12}, "mean_difference": 0.638, "mean_absolute_difference_as_percent_of_the_mean_size": 49.6, "mean_absolute_difference_in_changes_between_members_as_percent_of_their_mean_size": 25.4}}}, {"quantity": "the change of work function, in eV", "methods_and_checks": ["Plane-wave PAW DFT in VASP 6.6.1, at 0 K with no vibrations. rev-vdW-DF2 relaxed the structures, and r²SCAN+rVV10, optB88-vdW and BEEF-vdW are single points on those. These calculations missed our marks against measured monolayers, as their changes of work function are off by 69 to 87%, mostly too negative, and their energies are unchecked. A second, harder search of 55 random layers found a packing over 0.1 eV lower for 3 of them, by up to 0.3 eV (16%). It moved their changes of work function, which depend strongly on the packing, by about 0.14 eV (12%) on average, and by up to 1.6 eV."], "members": [{"member": "R = ethyl", "rev-vdW-DF2": -1.48, "r²SCAN+rVV10": -1.4, "optB88-vdW": -1.44, "BEEF-vdW": -1.25}, {"member": "R = butyl", "rev-vdW-DF2": -1.49, "r²SCAN+rVV10": -1.4, "optB88-vdW": -1.43, "BEEF-vdW": -1.26}, {"member": "R = benzyl", "rev-vdW-DF2": -1.46, "r²SCAN+rVV10": -1.35, "optB88-vdW": -1.43, "BEEF-vdW": -1.24}, {"member": "R = octyl", "rev-vdW-DF2": -1.44, "r²SCAN+rVV10": -1.34, "optB88-vdW": -1.4, "BEEF-vdW": -1.22}, {"member": "R = 11-aminoundecyl", "rev-vdW-DF2": -1.97, "r²SCAN+rVV10": -1.89, "optB88-vdW": -1.93, "BEEF-vdW": -1.72}, {"member": "R = 11-hydroxyundecyl", "rev-vdW-DF2": -1.95, "r²SCAN+rVV10": -1.86, "optB88-vdW": -1.9, "BEEF-vdW": -1.7}, {"member": "R = undec-10-enyl", "rev-vdW-DF2": -1.24, "r²SCAN+rVV10": -1.13, "optB88-vdW": -1.21, "BEEF-vdW": -1.02}, {"member": "R = undecyl", "rev-vdW-DF2": -1.5, "r²SCAN+rVV10": -1.4, "optB88-vdW": -1.46, "BEEF-vdW": -1.28}, {"member": "R = biphenyl-4-yl", "rev-vdW-DF2": -1.43, "r²SCAN+rVV10": -1.32, "optB88-vdW": -1.39, "BEEF-vdW": -1.19}, {"member": "R = dodecyl", "rev-vdW-DF2": -1.43, "r²SCAN+rVV10": -1.32, "optB88-vdW": -1.39, "BEEF-vdW": -1.2}, {"member": "R = octadecyl", "rev-vdW-DF2": -1.44, "r²SCAN+rVV10": -1.34, "optB88-vdW": -1.45, "BEEF-vdW": -1.21}], "agreement": {"margin": 0.3, "all methods": {"on_each_member's_sign": {"agree": 11, "disagree": 0}, "on_each_pair's_order": {"agree": 18, "disagree": 0, "too_close_to_tell": 37}}, "r²SCAN+rVV10 against rev-vdW-DF2": {"on_each_member's_sign": {"agree": 11, "disagree": 0}, "on_each_pair's_order": {"agree": 18, "disagree": 0, "too_close_to_tell": 37}, "mean_difference": 0.0982, "mean_absolute_difference_as_percent_of_the_mean_size": 6.4, "mean_absolute_difference_in_changes_between_members_as_percent_of_their_mean_size": null}, "optB88-vdW against rev-vdW-DF2": {"on_each_member's_sign": {"agree": 11, "disagree": 0}, "on_each_pair's_order": {"agree": 18, "disagree": 0, "too_close_to_tell": 37}, "mean_difference": 0.0364, "mean_absolute_difference_as_percent_of_the_mean_size": 2.5, "mean_absolute_difference_in_changes_between_members_as_percent_of_their_mean_size": null}, "BEEF-vdW against rev-vdW-DF2": {"on_each_member's_sign": {"agree": 11, "disagree": 0}, "on_each_pair's_order": {"agree": 18, "disagree": 0, "too_close_to_tell": 37}, "mean_difference": 0.231, "mean_absolute_difference_as_percent_of_the_mean_size": 15.1, "mean_absolute_difference_in_changes_between_members_as_percent_of_their_mean_size": null}}}]}